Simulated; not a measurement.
{"formula": "Ba3AgBiO6", "space_group": "R-3c", "property": "surface energy and band edges", "of": {"face": "(1 0 -1 1)", "terminations": ["O, with Bi at 0.58 Å beneath it as cut", "O, with Ba at 0.30 Å beneath it as cut"]}, "method": {"name": "r²SCAN on a slab", "program": "dft"}, "notes": ["The cut isn't flat, but goes round some atoms.", "The cut breaks 15.1 Ba–O (2.66 to 3.05 Å), 5.7 Ag–O (2.55 Å) and 3.8 Bi–O (2.13 Å) bonds per nm², for the two new faces together.", "The slab's two sides differ, so its energy and stress are their means, and any pair of numbers is in the order of the terminations.", "The slab is bare and stoichiometric. A learned potential (PET-OMat) chose its cut.", "The values leave out spin–orbit coupling.", "The remaining notes are on the crystal's structure and ground state.", "r²SCAN puts Cu's and Ag's filled d levels too high, so such a compound's gap is typically 0.8 to 1.5 eV too narrow, and can close."], "caution": "Some of these results are doubtful; see the notes after them.", "structure": {"cell": {"a": 10.37, "c": 12.42}, "sites": [["Ag", "6a", 0, 0, 0.25], ["Ba", "18e", 0.348, 0, 0.25], ["Bi", "6b", 0, 0, 0], ["O", "36f", 0.02, 0.1765, 0.4009]], "relaxed_in": "r²SCAN", "starting_structure": "a guess, made by putting other elements into another crystal's structure, and relaxing or resizing it with learned potentials", "slab": {"atoms": 66, "thickness_A": 21.8, "surface_cell": {"a": 7.28, "b": 7.28, "gamma": 90.8}}}, "values": {"mean_surface_energy_J_per_m2": null, "ionisation_energy_eV": null, "electron_affinity_eV": null}, "ground_state": {"method": "r²SCAN", "program": "dft", "energy_above_hull_meV_per_atom": 0, "magnetic_order": "none"}, "notes_on_the_results": {"notes": ["As cut, the slab has an electric field inside, from a polar cut or from charge that passes between its sides, and it wasn't relaxed. Another termination of this face needn't have one. Such a field tilts a slab's levels, and makes its energy depend on its thickness. So its figures are unreliable, and none is given as a value."], "on_the_method": {"known_error": "None applies, since it gives no value."}}, "run_times": {"this_property": ["The learned potential PET-OMat, first guess at the structure, which DFT may not use (22 atoms): 10 s on 4 vCPUs (AMD EPYC).", "The learned potential PET-OMat, screening and relaxations of candidate slabs, 3 runs (at most 128 atoms): from 1.7 min (1 face) to 4.8 min (12 faces) on 16 vCPUs, summing to 9.2 min.", "r²SCAN relaxation in a fixed cell, 6 runs (cell with vacuum): from 29 s (44 atoms, 6 k-points, 9 steps) to 4.1 min (132 atoms, 6 k-points, 8 steps) on 16 vCPUs, summing to 8.4 min.", "r²SCAN single point, 16 runs: from 14 s (44 atoms, 6 k-points, cell with vacuum) to 7.0 min (66 atoms, 48 k-points, cell with vacuum) on 16 vCPUs, summing to 23 min.", "r²SCAN single point, 5 runs: from 37 s (22 atoms, 36 k-points) to 94 s (22 atoms, 84 k-points) on 4 vCPUs (Intel Xeon), summing to 4.5 min.", "r²SCAN single point with band energies, 3 runs (cell with vacuum): from 34 s (66 atoms, 6 k-points, bands at 17 k-points) to 6.0 min (132 atoms, 6 k-points, bands at 17 k-points) on 16 vCPUs, summing to 9.4 min.", "r²SCAN single point with band energies, 2 runs (22 atoms, bands at 1 k-point): 17 s (3×3×3 k-mesh) and 20 s (32 k-points) on 4 vCPUs (Intel Xeon).", "HSE06 single point (22 atoms, 32 k-points): 30 s on 16 vCPUs (AMD EPYC).", "HSE06 single point, 2 runs (44 atoms, cell with vacuum): 92 s (6 k-points) and 3.0 min (4 k-points) on 16 vCPUs.", "Together these used 15 vCPU-hours.", "These runs were for 6 cuts of its faces together."]}}